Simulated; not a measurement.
{"series": "Thermal ALD from WCl5 and Si2H6", "what_changes": "the film or its face", "about": "These values are gathered from the members' own records, and the series may have further members that aren't given here. A pair of members is compared in the methods that have both. The methods disagree on it if two put it in opposite orders, each by more than any stated margin, and it's otherwise too close to tell if one is within that margin. Signs are counted likewise. A percentage is null where the mean size is within the margin. Agreement between methods doesn't show that they're right.", "quantities": [{"quantity": "the lowest temperature at which the film grows, limited or not, in K", "methods_and_checks": ["Our own mean-field simulations of thermal ALD on one face of the film, every 25 °C from 50 to 650 °C, with rate constants from plane-wave DFT: rev-vdW-DF2's structures and vibrations, and each functional's single points. Doses are 10 Pa of the precursor for 2 s and 100 Pa of each co-reactant for 10 s. optB88-vdW is close kin to rev-vdW-DF2, and RPBE has no dispersion, which can give a molecule a false barrier to landing. The model has only the film's own surface and buries free carbon only where a quantity says so, so it can miss the decomposition that ends a real window. It assumes that by-products never return, so that an uphill cycle can run, that a dose of Si or B limits itself, and that just one layer of a compound film can react in a cycle, and mixes freely. It also assumes that H and a co-reactant's own species don't crowd the precursor's, though in DFT's layers they do. Many windows rest on that, so a note gives rev-vdW-DF2's value with shared crowding where it differs. Each cycle has its own list of steps, whose choice can change a carbon-bearing precursor's growth hundreds of times, and decide whether there is any. A full layer can jam, since a step's products need their whole size in it, which can give a false lack of growth. Growth can be very sensitive to those sizes: making one residue 7% smaller cut one cycle's a hundredfold, and giving fragments that differ only in H their own sizes, in place of one, moved some onsets by over 200 K, in several functionals alike. Growth counts as the film's where it's near its composition, the precursor doesn't go on depositing with its residues, and no one foreign solid stays favoured, with over one atom a nm² of its foreign elements on the face, through all the doses (in unlimited growth, the precursor's) of the last cycle, or of most of the last ones where they swing. One usually is after some dose, so a real film may be impure. Growth doesn't count as self-limited where a longer dose of the precursor, or of a co-reactant with Al or Zn, was found to raise the deposit steeply, to several layers. All four functionals put every checked deposition from a halide, a carbonyl or RuO4 too far uphill, by about half of its enthalpy's mean size, so a lack of growth, or etching, may be false even where they agree. This model missed our pass mark against published processes (70% of each outcome right, and temperatures within 50 K, better than guessing their median and 75% in order). So did an earlier version, whose cases guided its changes. It ran at its own doses, on flat faces, and is fitted to no case, but wasn't built blind to any. Growth counted, self-limited or not, at any temperature that the paper tried, unless one foreign solid stayed favoured. The figures are rev-vdW-DF2's. Its new cases are too few for a pass. Of 6 processes that grew the metal, it grew it in 3, but all of those are just old cases with one more dose. In 6 that grew an oxide or a nitride, it grew no metal, but nothing else either. For 7 precursors, its temperatures of decomposition were a mean 219 K from the published ones (42% of the absolute temperature; +162 K with its sign), or 120 K (23%; +40 K) if their carbon can become graphite, against 85 K for guessing their median. Many of the published ones are only upper bounds, and one is disputed. On the old cases, which are no test of the changes, it grew the metal in 19 of the 24 that did (RPBE in 4, and rev-vdW-DF2 in 2 if every adsorbate crowds every other), and wrongly in 3 of the 11 that didn't. It was off by 78 K (16%; +58 K) in 18 lowest reported temperatures of growth, against 47 K for guessing, and by 267 K (50%; +255 K) in 8 of decomposition, or 126 K (24%; +37 K) with graphite, against 86 K. Temperatures outside 50 to 650 °C count as those ends, and without graphite 9 of the 15 precursors didn't decompose below 650 °C. Most of the processes that grew the metal burn the ligands of Ru, Rh or Ir, and none confirms the model's growth from a chloride, or of a silicide or an aluminide. The model also missed our pass mark on published processes for Co, Cu, Ni, Pt, W and four nitrides, with no silicide or aluminide among them. They were listed beforehand, but the model was then changed after runs on closely related cycles, and a few weren't calculated. In rev-vdW-DF2 it grew the metal in 13 of 15 that did (7 if every adsorbate crowds every other, and 4 in RPBE), though two of those were only a Cu precursor's own decomposition. The count stayed at 13 until more of nitrogen's steps were added, which made it 14, but that came after these results had been seen, so the gain is no test. It grew the metal in just 2 of 12 more that had been set aside as poorer tests. It grew a conducting nitride in 2 of 10 that did, and only from 450 °C. Of 28 that gave an oxide, another nitride or nothing, it wrongly grew the conductor in 11 (4 with that crowding), and nothing in 14. With O₂ or O₃ as the only co-reactant, all 12 processes of Co, Cu, Ni and W really gave oxides, but it gave the metal in 7. It was off by a mean 122 K (23% of the absolute temperature; +89 K with its sign) in 11 lowest reported temperatures of growth, most of all on the nitrides, against 79 K for guessing their median. In 11 temperatures of decomposition, many only bounds and none on Cu or Ni, it was off by 264 K (51%; +264 K), or 135 K (26%; +84 K) with graphite, against 66 K. Those figures count as 650 °C the 2 that didn't grow below that, and the 7 that didn't decompose (1 with graphite)."], "members": [{"member": "W(110)", "note": "With shared crowding, none. At 325 °C rev-vdW-DF2 favours solid WCl3 after WCl5, by 0.12 eV an atom; and WSi2 after Si2H6, by 0.56 eV an atom. The model keeps such atoms on top, for another dose to remove, so a real film may be less pure, or that solid. That rate is an upper bound, and the pressure can be several powers of ten off, so any etching, onset or end of growth there is unsure. Up to 400 °C the film is etched as WCl4 in only some functionals (400 °C in RPBE), so that may be their error.", "rev-vdW-DF2": 423.0, "r²SCAN+rVV10": 673.0, "optB88-vdW": 398.0, "RPBE": 623.0}, {"member": "tetragonal WSi₂(112)", "note": "With shared crowding, 773 K. At 325 °C rev-vdW-DF2 favours solid WCl3 after WCl5, by 0.13 eV an atom. The model keeps such atoms on top, for another dose to remove, so a real film may be less pure, or that solid. That rate is an upper bound, and the pressure can be several powers of ten off, so any etching, onset or end of growth there is unsure. At 250 °C in rev-vdW-DF2 the cycles don't settle, but swing, and their mean is given. Such swings need the model's uniform layer, and may not be real. In rev-vdW-DF2 at 250 to 400 °C a dose converts or removes nearly all of the main solid in the one layer within reach, so with a deeper reach it might go on. Near or below the simulated amounts of Cl* and Si*, DFT's layers rebuild the face or react, so their saturation is unsure, and a real face may go on reacting.", "rev-vdW-DF2": 523.0, "r²SCAN+rVV10": 623.0, "optB88-vdW": 523.0, "RPBE": 873.0}], "agreement": {"margin": 25.0, "all methods but RPBE": {"on_each_member's_sign": {"agree": 2, "disagree": 0}, "on_each_pair's_order": {"agree": 0, "disagree": 1}}, "all methods": {"on_each_member's_sign": {"agree": 2, "disagree": 0}, "on_each_pair's_order": {"agree": 0, "disagree": 1}}, "r²SCAN+rVV10 against rev-vdW-DF2": {"on_each_member's_sign": {"agree": 2, "disagree": 0}, "on_each_pair's_order": {"agree": 0, "disagree": 1}, "mean_absolute_difference_as_percent_of_the_mean_size": 37.0, "mean_absolute_difference_in_changes_between_members_as_percent_of_their_mean_size": 150.0}, "optB88-vdW against rev-vdW-DF2": {"on_each_member's_sign": {"agree": 2, "disagree": 0}, "on_each_pair's_order": {"agree": 1, "disagree": 0}, "mean_difference": -12.5, "mean_absolute_difference_as_percent_of_the_mean_size": 2.6, "mean_absolute_difference_in_changes_between_members_as_percent_of_their_mean_size": 25.0}, "RPBE against rev-vdW-DF2": {"on_each_member's_sign": {"agree": 2, "disagree": 0}, "on_each_pair's_order": {"agree": 1, "disagree": 0}, "mean_difference": 275.0, "mean_absolute_difference_as_percent_of_the_mean_size": 58.1, "mean_absolute_difference_in_changes_between_members_as_percent_of_their_mean_size": 150.0}}}, {"quantity": "the width of the film's window of self-limited growth up to 400 °C, in K (25 for each temperature in it)", "methods_and_checks": ["Our own mean-field simulations of thermal ALD on one face of the film, every 25 °C from 50 to 650 °C, with rate constants from plane-wave DFT: rev-vdW-DF2's structures and vibrations, and each functional's single points. Doses are 10 Pa of the precursor for 2 s and 100 Pa of each co-reactant for 10 s. optB88-vdW is close kin to rev-vdW-DF2, and RPBE has no dispersion, which can give a molecule a false barrier to landing. The model has only the film's own surface and buries free carbon only where a quantity says so, so it can miss the decomposition that ends a real window. It assumes that by-products never return, so that an uphill cycle can run, that a dose of Si or B limits itself, and that just one layer of a compound film can react in a cycle, and mixes freely. It also assumes that H and a co-reactant's own species don't crowd the precursor's, though in DFT's layers they do. Many windows rest on that, so a note gives rev-vdW-DF2's value with shared crowding where it differs. Each cycle has its own list of steps, whose choice can change a carbon-bearing precursor's growth hundreds of times, and decide whether there is any. A full layer can jam, since a step's products need their whole size in it, which can give a false lack of growth. Growth can be very sensitive to those sizes: making one residue 7% smaller cut one cycle's a hundredfold, and giving fragments that differ only in H their own sizes, in place of one, moved some onsets by over 200 K, in several functionals alike. Growth counts as the film's where it's near its composition, the precursor doesn't go on depositing with its residues, and no one foreign solid stays favoured, with over one atom a nm² of its foreign elements on the face, through all the doses (in unlimited growth, the precursor's) of the last cycle, or of most of the last ones where they swing. One usually is after some dose, so a real film may be impure. Growth doesn't count as self-limited where a longer dose of the precursor, or of a co-reactant with Al or Zn, was found to raise the deposit steeply, to several layers. All four functionals put every checked deposition from a halide, a carbonyl or RuO4 too far uphill, by about half of its enthalpy's mean size, so a lack of growth, or etching, may be false even where they agree. This model missed our pass mark against published processes (70% of each outcome right, and temperatures within 50 K, better than guessing their median and 75% in order). So did an earlier version, whose cases guided its changes. It ran at its own doses, on flat faces, and is fitted to no case, but wasn't built blind to any. Growth counted, self-limited or not, at any temperature that the paper tried, unless one foreign solid stayed favoured. The figures are rev-vdW-DF2's. Its new cases are too few for a pass. Of 6 processes that grew the metal, it grew it in 3, but all of those are just old cases with one more dose. In 6 that grew an oxide or a nitride, it grew no metal, but nothing else either. For 7 precursors, its temperatures of decomposition were a mean 219 K from the published ones (42% of the absolute temperature; +162 K with its sign), or 120 K (23%; +40 K) if their carbon can become graphite, against 85 K for guessing their median. Many of the published ones are only upper bounds, and one is disputed. On the old cases, which are no test of the changes, it grew the metal in 19 of the 24 that did (RPBE in 4, and rev-vdW-DF2 in 2 if every adsorbate crowds every other), and wrongly in 3 of the 11 that didn't. It was off by 78 K (16%; +58 K) in 18 lowest reported temperatures of growth, against 47 K for guessing, and by 267 K (50%; +255 K) in 8 of decomposition, or 126 K (24%; +37 K) with graphite, against 86 K. Temperatures outside 50 to 650 °C count as those ends, and without graphite 9 of the 15 precursors didn't decompose below 650 °C. Most of the processes that grew the metal burn the ligands of Ru, Rh or Ir, and none confirms the model's growth from a chloride, or of a silicide or an aluminide. The model also missed our pass mark on published processes for Co, Cu, Ni, Pt, W and four nitrides, with no silicide or aluminide among them. They were listed beforehand, but the model was then changed after runs on closely related cycles, and a few weren't calculated. In rev-vdW-DF2 it grew the metal in 13 of 15 that did (7 if every adsorbate crowds every other, and 4 in RPBE), though two of those were only a Cu precursor's own decomposition. The count stayed at 13 until more of nitrogen's steps were added, which made it 14, but that came after these results had been seen, so the gain is no test. It grew the metal in just 2 of 12 more that had been set aside as poorer tests. It grew a conducting nitride in 2 of 10 that did, and only from 450 °C. Of 28 that gave an oxide, another nitride or nothing, it wrongly grew the conductor in 11 (4 with that crowding), and nothing in 14. With O₂ or O₃ as the only co-reactant, all 12 processes of Co, Cu, Ni and W really gave oxides, but it gave the metal in 7. It was off by a mean 122 K (23% of the absolute temperature; +89 K with its sign) in 11 lowest reported temperatures of growth, most of all on the nitrides, against 79 K for guessing their median. In 11 temperatures of decomposition, many only bounds and none on Cu or Ni, it was off by 264 K (51%; +264 K), or 135 K (26%; +84 K) with graphite, against 66 K. Those figures count as 650 °C the 2 that didn't grow below that, and the 7 that didn't decompose (1 with graphite)."], "members": [{"member": "W(110)", "note": "With shared crowding, 0 K. At 325 °C rev-vdW-DF2 favours solid WCl3 after WCl5, by 0.12 eV an atom; and WSi2 after Si2H6, by 0.56 eV an atom. The model keeps such atoms on top, for another dose to remove, so a real film may be less pure, or that solid. That rate is an upper bound, and the pressure can be several powers of ten off, so any etching, onset or end of growth there is unsure. Up to 400 °C the film is etched as WCl4 in only some functionals (400 °C in RPBE), so that may be their error.", "r²SCAN+rVV10": 25.0, "optB88-vdW": 300.0, "RPBE": 50.0}, {"member": "tetragonal WSi₂(112)", "note": "With shared crowding, 0 K. At 325 °C rev-vdW-DF2 favours solid WCl3 after WCl5, by 0.13 eV an atom. The model keeps such atoms on top, for another dose to remove, so a real film may be less pure, or that solid. That rate is an upper bound, and the pressure can be several powers of ten off, so any etching, onset or end of growth there is unsure. At 250 °C in rev-vdW-DF2 the cycles don't settle, but swing, and their mean is given. Such swings need the model's uniform layer, and may not be real. In rev-vdW-DF2 at 250 to 400 °C a dose converts or removes nearly all of the main solid in the one layer within reach, so with a deeper reach it might go on. Near or below the simulated amounts of Cl* and Si*, DFT's layers rebuild the face or react, so their saturation is unsure, and a real face may go on reacting.", "r²SCAN+rVV10": 75.0, "RPBE": 0.0}]}]}